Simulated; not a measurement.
{"formula": "Sc7Zr2", "space_group": "Cmcm", "property": "orbital make-up of the electronic states", "method": {"name": "r²SCAN, with Löwdin's projections of the states", "program": "our DFT code", "known_error": "In our tests on 61 crystals, our DFT code and VASP agreed within 0.05 eV on a centre and 1 point on a share nine times in ten, but another choice of orbitals often changes a share by 10 to 60% of itself, and typically moves a centre by 0.1 eV, or by 0.3 for an early metal's d and 0.7 for a metal's p."}, "notes": ["Our DFT code projects the states on free atoms' orbitals, made orthogonal by Löwdin's method, and our own script averages over energy, so counts and shares are approximate.", "A shell's centre is the mean energy of the middle 80% of its filled states, over all its element's atoms, and its marks are the means around their 10% and 90% points. Its count includes its share of the bonds, so a formally empty shell has one too.", "Energies are from the Fermi level, and states are counted down to −17 eV. A shell may have gaps between its marks, so its centre is a mean and needn't be a level. Weight in a distant band can pull a mark far out, and the centre too.", "Densities of states are of both spins, and are converged to about 5%, except beside narrow peaks and in dips. Those at the Fermi level are averaged over about 0.1 eV, so beside a steep edge they take in its tail.", "The rest of the states lies in shells that aren't named, such as most elements' outer s, or in no orbital, as between the atoms. Most metals' empty p shells aren't projected on, so their neighbours' counts and shares take in part of that weight.", "The d shell of Sc is wide enough to take in part of the neighbours' states, so its weight in the filled states and at the Fermi level can be too high.", "The remaining notes are on the crystal's structure and ground state.", "r²SCAN can give a metal moments that are too large, or that the real one lacks, and can choose the wrong order."], "caution": "The crystal's structure or ground state is in some doubt; see the notes after the results.", "values": {"filled_shells": {"Sc 3d": {"electrons_per_atom": 1.8, "centre_eV": -0.91, "lower_mark_eV": -2.0, "upper_mark_eV": -0.2}, "Zr 4d": {"electrons_per_atom": 3.3, "centre_eV": -0.98, "lower_mark_eV": -2.1, "upper_mark_eV": -0.2}}, "states_at_the_fermi_level_per_eV_per_atom": 1.05, "mean_states_per_eV_per_atom_in_ranges_from_the_fermi_level": {"−1.5 to 0 eV": 1.29, "−0.3 to 0 eV": 1.42, "0 to 0.3 eV": 0.98, "0 to 1.5 eV": 1.45}, "shares_at_the_fermi_level_percent": {"Sc 3d": 63, "Zr 4d": 22, "the rest": 15}, "states_at_the_fermi_level_per_eV_per_atom_of_its_element": {"Sc 3d": 0.85, "Zr 4d": 1.05}}, "structure": {"cell": {"a": 9.916, "b": 5.702, "c": 15.551}, "sites": [["Sc", "4c", 0, 0.1647, 0.25], ["Sc", "8g", 0.1642, 0.6709, 0.25], ["Sc", "16h", 0.1662, 0.3332, 0.0814], ["Zr", "8f", 0, 0.1656, 0.5797]], "relaxed_in": "r²SCAN", "starting_structure": "a guess, made by putting other elements into another crystal's structure, and relaxing or resizing it with learned potentials"}, "ground_state": {"method": "r²SCAN", "program": "our DFT code", "energy_above_hull_meV_per_atom": 16, "magnetic_order": "ferromagnetic", "kind_of_order_is_decided_in_this_method": false}, "notes_on_the_results": {"notes": ["Within 1.5 eV of the Fermi level the density of states, per eV and atom and averaged over about 0.1 eV, is highest (2.13) at +1.45 eV. Within 1.5 eV of the Fermi level it is lowest (0.88) at the lower end of that range.", "The remaining notes are on the crystal's structure and ground state.", "The magnetic order is undecided, since the lowest states are too close to rank with confidence."]}, "run_times": {"this_property": ["Our DFT code, r²SCAN single point with density of states (18 atoms, 147 k-points, 845-point k-mesh for the density of states, spin-polarised): 2.0 min on 16 vCPUs (AMD EPYC)."]}}